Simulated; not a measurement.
{"formula": "BaGa2O4", "space_group": "Cmc2_1", "property": "Bader charges", "method": {"name": "r²SCAN, with Bader's analysis of the density", "program": "our DFT code", "known_error": "In our tests on over 100 crystals, our DFT code's and VASP's mean charges of an element differed by 0.01 e in the median, and by about 0.3 e at most, in perchlorates, where our DFT code's match a calculation with all the electrons."}, "notes": ["A Bader charge is not an oxidation state: in a salt it's usually smaller, and in an alloy it also counts how the atoms share the space.", "Our own script averages the atoms' charges, and gives any maximum of the density on a bond between two like atoms of a non-metal or metalloid to those atoms.", "The remaining notes are on the crystal's structure and ground state.", "The gap in r²SCAN is typically 20 to 30% too narrow, by our tests."], "structure": {"cell": {"a": 8.51, "b": 18.835, "c": 5.337}, "sites": [["Ba", "4a", 0, 0.1195, 0], ["Ba", "4a", 0, 0.37, 0.4643], ["Ga", "8b", 0.2042, 0.2102, 0.4728], ["Ga", "8b", 0.216, 0.0442, 0.4935], ["O", "4a", 0, 0.0525, 0.4845], ["O", "4a", 0, 0.2205, 0.3655], ["O", "8b", 0.2101, 0.3732, 0.8515], ["O", "8b", 0.2116, 0.2107, 0.818], ["O", "8b", 0.2243, 0.4635, 0.324]], "relaxed_in": "r²SCAN", "starting_structure": "a guess, made by putting other elements into another crystal's structure, and relaxing or resizing it with learned potentials"}, "values": {"mean_charges_e": {"Ba": 1.64, "Ga": 1.91, "O": -1.36}, "mean_basin_volumes_Å3": {"Ba": 24.6, "Ga": 8.9, "O": 16.1}}, "ground_state": {"method": "r²SCAN", "program": "our DFT code", "energy_above_hull_meV_per_atom": 0, "magnetic_order": "none"}, "run_times": {"this_property": ["Our DFT code, r²SCAN single point with Bader charges (28 atoms, 96 k-points): 21 s on 16 vCPUs (AMD EPYC)."]}}